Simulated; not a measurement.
{"film": "amorphous In–Ga oxide (In:Ga = 2:1)", "defect": "an oxygen vacancy", "series": "Oxygen vacancies in amorphous In–Ga oxide (In:Ga = 2:1), from site to site", "method": "Plane-wave PAW DFT in our DFT code, at the one k-point (¼, ¼, ¼) and at the film's own fixed lattice. r²SCAN found the structures, with the middle of a smooth cutoff at 330 eV in the searches and then at 540 eV. HSE06, DD-PBE0 and HISS are single points at those structures, at 510 eV. DD-PBE0 has 1/ε∞ = 0.259 of exact exchange, by the film's calculated ε∞, and HISS is a double range-separated hybrid. An even number of electrons was relaxed without spin, and then tested for a lower magnetic state in r²SCAN, but in the hybrids only at saddles with a narrow gap. \"HSE06, relaxed\" is no single point, but has each structure converged again in HSE06. At each charge DFT relaxed starting structures about the site, and for a full shell that stayed there a learned potential proposed more. The lowest form at the site was taken, which needn't be the lowest in the cell. Where hops were searched, it then settled, step by step, into any lower minimum that it reaches with its electrons kept, either over less than 0.2 eV or, if that minimum is no hop away, by a way no higher than its lowest hop. Values are for the settled form unless they say otherwise. A vacancy lies at that O site of the perfect film which is left over when all O are matched to those by the least movement, so it can move while trapped electrons stay on some of the same metals. An ionised one often settles at another site, and its main level then includes that move. Annealing, which wasn't done, would let an ionised one find lower sites and the glass close up further about it, and so raise its levels. A hop moves an O or H by over 1.5 Å to another site, or changes what an H is bonded to. It keeps any trapped electrons at every minimum and saddle on its way, and in r²SCAN has a barrier back of at least 0.15 eV. Its barrier is r²SCAN's highest saddle over the start, with no zero-point energy or correction for images. Where it has several, those within 0.1 eV of that one were tested too, and some lower ones, as where its prefactor is large. Its rate adds the waiting time over any of them that lengthens the wait by a quarter or more in some method. An untested one may still be the slowest. A rate is along that one way, and counts no time in any minimum but the start. A hop's end may fall further. A single hop may be undone, so these aren't the activation energies of diffusion. Climbing-image nudged elastic bands (NEBs) ran towards the likeliest neighbouring minima. A saddle was sought at each hump, and any that converged was relaxed down both sides, until saddles, or NEBs with no hump, joined the two ends, or a few rounds had run. The lowest hops found are given, with each sort of end in turn. Rates are from harmonic transition-state theory with quantum modes and no thermal expansion, times Skodje and Truhlar's tunnelling factor for a parabolic barrier. A prefactor is one saddle's rate divided by exp(−barrier/kT), so it includes the zero-point energy, which the barrier leaves out. Every method's rate has r²SCAN's prefactor, in which any other mode within 15 cm⁻¹ of zero counts as 15. The modes are the whole cell's, at the lower cutoff. Structures and charges are r²SCAN's. In, Ga and Zn count as bonded to O within 2.65, 2.35 and 2.5 Å, and to H within 2.45, 2.2 and 2.25. A bond to O is broken or made if it passes that by 0.15 Å on both sides. Coordinates are in Å from the O, the vacant site, the H or the middle of two H.", "film's_making": "The film is modelled by 8 cubic, periodic and stoichiometric cells of 180 atoms, with no surface and no hydrogen of their own. A learned potential cooled each from a melt, at 10 K/ps from 1,900 to 700 K, at no pressure. r²SCAN relaxed the cells to zero pressure, though a cube keeps a shear stress of about 1 GPa, and aged them: it put a vacancy (neutral, and +2) or a proton at each O, or a hydride beside each metal atom, relaxed, undid that and relaxed again, and kept any form that was over 0.04 eV lower with no O–O or metal–metal bond. A wider search can still find lower ones. A sputtered or ALD film isn't made so, and its structure may differ.", "known_errors": "At 34 sites r²SCAN's search was repeated with twice the effort and another seed. Of their 50 lowest barriers, 37 stayed within 0.05 eV. The rest moved by a median of 24%, and three several-fold, mostly as the defect began in another form. At the full cutoff and with opposite finite differences, 12 hops' r²SCAN prefactors moved by 0.08 of a decade (root mean square; 20%), but the harmonic approximation itself wasn't tested. Converged again in cells eight times as large, in r²SCAN at the lower cutoff, 61 barriers moved by 0.10 eV (root mean square; 12% of their mean), and most where the defect rearranges the film widely. Nine more had saddles whose filled level lay over r²SCAN's conduction edge or within 0.3 eV of it, and at least four of those ionised. Even with their electrons kept at the defect, the nine fell by 25% on average (17% in HSE06 at those structures), and two by over 75%. At the same structures, 31 r²SCAN barriers differed in VASP by 0.05 eV (root mean square; 6%). Against the RPA at the same structures, 36 barriers of defects with H were on average 12% lower in r²SCAN, and 7 to 8% in HSE06 and DD-PBE0, while HISS's scattered by 12%. For 24 of bare vacancies, the root mean square difference was 5% in HSE06 and DD-PBE0, 10% in r²SCAN and 14% in HISS. ", "lab_check": "We found no measured barrier or rate that is known to be this defect's, so these values are unchecked. Models of films' anneals and transistors' drift that were built on like calculations have missed their tests against measurements.", "cell": {"atoms": "In48 Ga24 O108", "side_Å": 13.19, "film's_density_g/cm³": 6.44}, "site": "cell 3, site 110 (In3Ga), an O that was chosen at random, apart from its cell's others", "charges": [{"charge": "+2", "start": {"vacant_O_site_in_the_perfect_film,_which_isn't_the_chosen_one": {"its_metals_(and_how_many_O_each_has)": "In at 2.13 Å (5 O), In at 2.15 Å (6 O), In at 2.15 Å (6 O), In at 2.32 Å (7 O)", "Bader_charge_e": -1.26, "electron's_potential_energy_over_the_mean_at_O_eV": 0.23}}, "search": "26 relaxations at neighbouring places, 53 NEBs and 50 saddles, after pooling with another search in this cell", "hops": [{"hop": "the vacancy moves", "saddles_on_the_way": 3, "at_the_highest": "a rearrangement on the way", "film's_change": {"furthest_move": "O by 2.08 Å", "move_over_0.5_Å": "5 O and 1 Ga", "bonds_broken": "4 In–O and 3 Ga–O", "bonds_made": "5 In–O and 1 Ga–O"}, "saddle": {"its_unstable_mode_moves_most": "O", "moving_O's_metals": "In at 2.10 Å (6 O), In at 2.10 Å (6 O), In at 2.26 Å (6 O)", "atoms_within_3.5_Å_of_the_moving_O_xyz": "O 0.00 0.00 0.00; In 1.75 -0.89 -0.73; In -1.20 1.50 0.85; In -1.43 -1.68 -0.49; O -2.76 -0.26 0.23; In 0.16 -0.86 2.70; O 0.41 -2.55 -1.19; O -1.02 -2.34 1.57; O 2.49 1.60 -0.46; In -0.49 0.49 -2.97; O -1.29 0.63 2.80; O 1.36 -0.51 -2.83; O 2.59 -1.64 1.08; O 0.39 2.67 1.93; O -2.38 2.22 -0.79", "imaginary_wavenumber_cm⁻¹": 135}, "end": {"metals_about_the_emptied_site": "In2Ga"}, "end_over_the_start_eV": {"r²SCAN": 0.06, "HSE06": -0.01, "DD-PBE0": -0.02, "HISS": -0.15, "HSE06, relaxed": -0.01}, "barrier_eV": {"r²SCAN": 0.47, "HSE06": 0.43, "DD-PBE0": 0.43, "HISS": 0.36, "HSE06, relaxed": 0.42}, "barrier's_range_across_methods": {"eV": 0.11, "percent_of_their_mean": 27}, "zero-point_change_eV": 0.0, "other_saddles_that_slow_it": [{"over_r²SCAN's_highest_eV": {"r²SCAN": -0.02, "HSE06": 0.12, "DD-PBE0": 0.14, "HISS": 0.34}, "imaginary_wavenumber_cm⁻¹": 95, "zero-point_change_eV": -0.06, "prefactor_THz": {"100 °C": 300.0, "250 °C": 260.0, "400 °C": 240.0}}, {"over_r²SCAN's_highest_eV": {"r²SCAN": -0.11, "HSE06": -0.21, "DD-PBE0": -0.22, "HISS": -0.35}, "imaginary_wavenumber_cm⁻¹": 51, "zero-point_change_eV": 0.04, "prefactor_THz": {"100 °C": 7.3, "250 °C": 10.0, "400 °C": 12.0}}], "rates": {"100 °C": {"prefactor_THz": 35.0, "log10_of_the_rate_per_second": {"r²SCAN": 7.1, "HSE06": 6.9, "DD-PBE0": 6.8, "HISS": 5.0, "HSE06, relaxed": 7.0}, "range_in_decades": 2.1}, "250 °C": {"prefactor_THz": 40.0, "log10_of_the_rate_per_second": {"r²SCAN": 8.9, "HSE06": 8.9, "DD-PBE0": 8.8, "HISS": 7.7, "HSE06, relaxed": 9.0}, "range_in_decades": 1.3}, "400 °C": {"prefactor_THz": 43.0, "log10_of_the_rate_per_second": {"r²SCAN": 9.9, "HSE06": 10.0, "DD-PBE0": 9.9, "HISS": 9.1, "HSE06, relaxed": 10.0}, "range_in_decades": 0.9}}, "notes": ["Its rates count the other saddles given too, while the barrier and the prefactor beside them are those of r²SCAN's highest alone. A height over it is from single points at both saddles, as the search left them, with spin tested only at a narrow gap. Relaxed HSE06 takes HSE06's."]}, {"hop": "the vacancy moves", "saddles_on_the_way": 4, "at_the_highest": "a rearrangement on the way", "film's_change": {"furthest_move": "O by 2.79 Å", "move_over_0.5_Å": "10 O, 2 Ga and 1 In", "bonds_broken": "5 In–O and 5 Ga–O", "bonds_made": "6 In–O and 2 Ga–O"}, "saddle": {"its_unstable_mode_moves_most": "O", "moving_O's_metals": "In at 1.99 Å (5 O), In at 2.16 Å (6 O), In at 2.34 Å (8 O)", "atoms_within_3.5_Å_of_the_moving_O_xyz": "O 0.00 0.00 0.00; In -0.72 0.03 -1.86; In 1.59 -1.33 0.60; In -1.08 0.88 1.87; O 0.89 -0.26 2.31; In 1.43 2.24 -0.50; O -0.31 2.20 -1.79; In -1.55 -2.38 0.50; O 2.71 1.00 0.62; O -2.47 1.61 0.25; O 0.35 -2.98 -0.10; O -2.59 -0.83 1.26; O -0.07 3.03 0.78; O -1.36 -2.12 -2.02; O 2.95 -1.17 -0.92; Ga -1.53 2.96 -0.54", "imaginary_wavenumber_cm⁻¹": 99}, "end": {"metals_about_the_emptied_site": "In3Ga"}, "end_over_the_start_eV": {"r²SCAN": -0.1, "HSE06": -0.26, "DD-PBE0": -0.26, "HISS": -0.42}, "barrier_eV": {"r²SCAN": 0.57, "HSE06": 0.44, "DD-PBE0": 0.43, "HISS": 0.28, "HSE06, relaxed": 0.43}, "barrier's_range_across_methods": {"eV": 0.29, "percent_of_their_mean": 67}, "zero-point_change_eV": 0.03, "other_saddles_that_slow_it": [{"over_r²SCAN's_highest_eV": {"r²SCAN": -0.09, "HSE06": -0.01, "DD-PBE0": 0.0, "HISS": 0.08}, "imaginary_wavenumber_cm⁻¹": 135, "zero-point_change_eV": 0.0, "prefactor_THz": {"100 °C": 35.0, "250 °C": 40.0, "400 °C": 43.0}}, {"over_r²SCAN's_highest_eV": {"r²SCAN": -0.12, "HSE06": 0.12, "DD-PBE0": 0.14, "HISS": 0.43}, "imaginary_wavenumber_cm⁻¹": 95, "zero-point_change_eV": -0.06, "prefactor_THz": {"100 °C": 300.0, "250 °C": 260.0, "400 °C": 240.0}}], "rates": {"100 °C": {"prefactor_THz": 6.5, "log10_of_the_rate_per_second": {"r²SCAN": 5.2, "HSE06": 6.6, "DD-PBE0": 6.6, "HISS": 5.0, "HSE06, relaxed": 6.8}, "range_in_decades": 1.8}, "250 °C": {"prefactor_THz": 8.3, "log10_of_the_rate_per_second": {"r²SCAN": 7.5, "HSE06": 8.5, "DD-PBE0": 8.5, "HISS": 7.6, "HSE06, relaxed": 8.6}, "range_in_decades": 1.2}, "400 °C": {"prefactor_THz": 9.2, "log10_of_the_rate_per_second": {"r²SCAN": 8.7, "HSE06": 9.5, "DD-PBE0": 9.5, "HISS": 9.1, "HSE06, relaxed": 9.6}, "range_in_decades": 0.9}}, "notes": ["At the end, relaxing in HSE06 led to another structure, with a move of 0.5 Å, so that has no value.", "Its rates count the other saddles given too, while the barrier and the prefactor beside them are those of r²SCAN's highest alone. A height over it is from single points at both saddles, as the search left them, with spin tested only at a narrow gap. Relaxed HSE06 takes HSE06's."]}, {"hop": "the vacancy moves", "saddles_on_the_way": 5, "at_the_highest": "a rearrangement on the way", "film's_change": {"furthest_move": "O by 2.67 Å", "move_over_0.5_Å": "9 O, 2 Ga and 2 In", "bonds_broken": "3 In–O and 6 Ga–O", "bonds_made": "6 In–O and 3 Ga–O"}, "saddle": {"its_unstable_mode_moves_most": "O", "moving_O's_metals": "In at 2.09 Å (5 O), In at 2.15 Å (6 O), Ga at 2.28 Å (5 O), In at 2.63 Å (6 O)", "atoms_within_3.5_Å_of_the_moving_O_xyz": "O 0.00 0.00 0.00; In 1.42 -1.05 1.11; In -2.05 -0.07 -0.65; Ga 0.50 1.61 -1.54; O -1.06 2.16 -0.60; In -0.78 1.95 1.59; O 2.05 -2.01 -0.63; O -2.57 0.86 1.17; O 1.56 0.44 -2.52; O 1.24 1.94 2.13; O 1.85 2.70 -0.86; O 3.30 -0.06 0.96; O 1.16 -0.73 3.18", "imaginary_wavenumber_cm⁻¹": 56}, "end": {"metals_about_the_emptied_site": "In3Ga"}, "end_over_the_start_eV": {"r²SCAN": 0.43, "HSE06": 0.38, "DD-PBE0": 0.38, "HISS": 0.33, "HSE06, relaxed": 0.36}, "barrier_eV": {"r²SCAN": 0.59, "HSE06": 0.52, "DD-PBE0": 0.52, "HISS": 0.45, "HSE06, relaxed": 0.51}, "barrier's_range_across_methods": {"eV": 0.14, "percent_of_their_mean": 27}, "zero-point_change_eV": 0.01, "other_saddles_that_slow_it": [{"over_r²SCAN's_highest_eV": {"r²SCAN": -0.14, "HSE06": 0.04, "DD-PBE0": 0.05, "HISS": 0.25}, "imaginary_wavenumber_cm⁻¹": 95, "zero-point_change_eV": -0.06, "prefactor_THz": {"100 °C": 300.0, "250 °C": 260.0, "400 °C": 240.0}}, {"over_r²SCAN's_highest_eV": {"r²SCAN": -0.15, "HSE06": -0.04, "DD-PBE0": -0.03, "HISS": 0.07}, "imaginary_wavenumber_cm⁻¹": 133, "zero-point_change_eV": -0.02, "prefactor_THz": {"100 °C": 83.0, "250 °C": 85.0, "400 °C": 85.0}}], "rates": {"100 °C": {"prefactor_THz": 7.4, "log10_of_the_rate_per_second": {"r²SCAN": 4.8, "HSE06": 5.8, "DD-PBE0": 5.8, "HISS": 5.0, "HSE06, relaxed": 5.9}, "range_in_decades": 1.1}, "250 °C": {"prefactor_THz": 8.7, "log10_of_the_rate_per_second": {"r²SCAN": 7.2, "HSE06": 7.9, "DD-PBE0": 7.9, "HISS": 7.6, "HSE06, relaxed": 8.0}, "range_in_decades": 0.8}, "400 °C": {"prefactor_THz": 9.3, "log10_of_the_rate_per_second": {"r²SCAN": 8.5, "HSE06": 9.0, "DD-PBE0": 9.0, "HISS": 8.9, "HSE06, relaxed": 9.1}, "range_in_decades": 0.6}}, "notes": ["Its rates count the other saddles given too, while the barrier and the prefactor beside them are those of r²SCAN's highest alone. A height over it is from single points at both saddles, as the search left them, with spin tested only at a narrow gap. Relaxed HSE06 takes HSE06's."]}]}], "note_on_the_runs": "A run of rough relaxations has up to four, with the time of all and the steps of the longest.", "run_times": ["rough r²SCAN relaxations of a search, in our DFT code, 14 runs (179 atoms): 57 to 2,097 s each on 4 vCPUs (AMD EPYC, Intel Xeon).", "rough r²SCAN bands, with their saddles and descents, in our DFT code, 41 runs (179 atoms): 120 to 3,329 s each on 8 vCPUs (AMD EPYC, AMD EPYC 9755, Intel Xeon).", "rough r²SCAN bands, with their saddles and descents, in our DFT code, 23 runs (179 atoms): 199 to 3,046 s each on 4 vCPUs (AMD EPYC, Intel Xeon).", "a rough r²SCAN saddle and its descents, in our DFT code, 6 runs (179 atoms): 293 to 506 s each on 4 vCPUs (AMD EPYC, AMD EPYC 9755, Intel Xeon).", "r²SCAN saddle search and single point, in our DFT code, 3 runs (179 atoms): 351 to 460 s each on 8 vCPUs (AMD EPYC 9755).", "single points in HSE06, DD-PBE0, HISS, with the search for lower states, in our DFT code, 6 runs (179 atoms): 39 to 49 s each on one H100.", "HSE06 saddle search and single point, in our DFT code, 3 runs (179 atoms): 32 to 40 s each on one H100.", "r²SCAN relaxation and single point, in our DFT code, 4 runs (179 atoms): 269 to 678 s each on 8 vCPUs (AMD EPYC 9755, Intel Xeon).", "HSE06 relaxation and single point, in our DFT code, 3 runs (179 atoms): 23 to 31 s each on one H100.", "the whole cell's rough r²SCAN force constants, by finite differences, in our DFT code, 8 runs (179 atoms): 210 to 227 s each on one H100.", "single points in r²SCAN, HSE06, DD-PBE0, HISS, with the search for lower states, in our DFT code, 7 runs (179 atoms): 41 to 60 s each on one H100."]}